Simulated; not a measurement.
{"formula": "CsCmO2", "space_group": "P6_3/mmc", "property": "effective masses", "method": {"name": "r²SCAN without spin–orbit coupling or phonons, as the bare bands' conductivity masses, averaged over each edge's carriers at 300 K", "program": "The DFT code and BoltzTraP2 26.3.1"}, "notes": ["A carrier's mass is the harmonic mean over directions.", "The distance to the next band is the least at one k-point, among the states within 0.1 eV of the edge.", "The masses are averaged over magnetic domains.", "The moments are held in their order, which a real crystal may have lost at 300 K. Another order, even of nearly the same energy, can halve or double a heavy mass.", "Values are capped at 50 mₑ. A heavier mass is only rough, and the interpolation's noise can make it far too light.", "In reality an actinide's 5f bands are much changed by spin–orbit coupling and by correlation, which are left out, so the figures for any edge that is made of them are only a rough guide.", "The remaining notes are on the crystal's structure and ground state.", "Nearly all the compounds of Cm from which the hull is built are copies of like elements' compounds, so a missing competing phase is likelier than usual.", "A non-collinear magnetic order, of which none was calculated, may be lower.", "The gap in r²SCAN is typically 20 to 30% too narrow, by our tests.", "With spin–orbit coupling a gap in r²SCAN is usually too narrow, so it needn't be nearer the real one than the gap without.", "r²SCAN can choose the wrong magnetic order, or give one to a crystal that really has none."], "caution": "Some of these results are doubtful; see the notes after them.", "values": {"electron_mass_mₑ": 0.52, "electron_masses_by_direction_mₑ": {"in the ab plane": 0.45, "along c": 0.77}, "electron_density_of_states_mass_mₑ": 1.1, "effective_density_of_conduction_states_at_300_K_per_cm3": 2.9e+19, "distance_to_the_next_conduction_band_of_its_spin_eV": 0.0, "hole_mass_mₑ": 7.2, "hole_masses_by_direction_mₑ": {"in the ab plane": 4.9, "along c": "over 50"}, "hole_density_of_states_mass_mₑ": 12, "effective_density_of_valence_states_at_300_K_per_cm3": 9.9e+20, "distance_to_the_next_valence_band_of_its_spin_eV": 0.0}, "structure": {"cell": {"a": 3.646, "c": 13.744}, "sites": [["Cs", "2c", "1/3", "2/3", 0.25], ["Cm", "2a", 0, 0, 0], ["O", "4f", "1/3", "2/3", 0.5849]], "relaxed_in": "r²SCAN", "starting_structure": "a guess, made by putting other elements into another crystal's structure, with its cell estimated from like compounds, by learned potentials and a fit to DFT's volumes"}, "ground_state": {"method": "r²SCAN", "program": "dft", "energy_above_hull_meV_per_atom": 0, "magnetic_order": "antiferromagnetic"}, "notes_on_the_results": {"notes": ["Holes: 4.87 mₑ in the ab plane and 260 along c, with a harmonic mean of 7.24. Their density-of-states mass, with all bands and valleys, is 11.6 mₑ. Two bands of one spin meet at the edge, to within 5 meV.", "The magnetic cell is twice as large as the crystal's primitive cell. That folds the bands, so the next band can be the same one, brought from another wavevector."], "on_the_method": {"known_error": "We have no test on magnets or on bands as narrow as its holes', whose masses depend strongly on the functional, and whose real carriers often hop as small polarons."}}, "run_times": {"this_property": ["r²SCAN single point with band energies, 7 runs (16 atoms, 216 k-points, spin-polarised): from 28 s (bands at 42 k-points) to 2.2 min (bands at 320 k-points) on 16 vCPUs, summing to 10 min.", "BoltzTraP2, band interpolation and Boltzmann transport (16 atoms, 20 bands, 664 irreducible k-points): 24 s on 4 vCPUs (AMD EPYC).", "Together these used 2.8 vCPU-hours."]}}